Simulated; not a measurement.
{"material": "I4/mmm Gd₂BiO₂(101) on Pmc2₁ AlGaN₂(100) [wurtzite (11-20)]", "family": "metals on semiconductors and insulators", "design": {"substrate": "AlGaN2", "film": "Gd2BiO2", "fit": 1}, "method": "One abrupt interface between two stoichiometric slabs in vacuum, at 0 K, with the film strained to the substrate. Indices are on the axes of each space group's standard setting. Each crystal was relaxed beforehand in r²SCAN+rVV10 in VASP. The learned potential PET-MAD ranked its faces and endings, and with D3 chose the arrangement, and but for magnetic metals and some other magnets set the film's thinning and inner displacements and each slab's far face, which DFT holds as they are. r²SCAN+rVV10 in our DFT code (PAW, 480 eV, dipole correction) relaxed up to 6 Å on each side of the interface, and the same atoms of each slab alone, for up to three pairs of endings. The values are those of the pair with the highest work of separation less the cost of its two cuts, which is the potential's less what the bare slabs gain in DFT. Band edges are those of the unstrained bulk crystals in HSE06, plus any spin–orbit shift from r²SCAN in VASP, lined up by the atoms' potentials in each slab's middle, and followed to the interface along any field there.", "check_against_measurements": {"summary": "The barriers were compared with published measurements on 249 pairs, whatever face was measured and with a pair's two barriers related by its measured gap, and were 0.45 eV off for electrons and 0.53 for holes (root mean square), with the largest misses on wide gaps. Their differences between two substrates under one metal beat predicting none, though for electrons only narrowly without the gaps of over 5 eV, but those between two metals on one substrate didn't: they were 0.44 eV off against 0.38, though 70% of those measured at 0.2 eV or more had the right sign. The works were compared with those of 62 pairs, mostly from liquid drops on ceramics or glass and then raised by 28% (the median by which the solid metals' calculated surface energies exceed their liquids' measured surface tensions), and were 0.76 J/m² too high on average, most of all on nitrides, SiC and diamond, and their differences were worse than predicting none (1.04 against 0.54 J/m²). The dipole is unchecked. Where two metals' barriers were calculated to differ by 0.65 eV or more, the measured difference was typically a third of that, so a ranking of metals is the calculation's, and may not hold in real contacts. The 25 electron barriers that were calculated at 0.6 eV or less, with 1.5 eV or more for holes, were 0.5 eV too low on average. About a fifth of the library was added after this comparison: most of its magnets, ordered alloys and semimetals, every crystal of over 24 atoms, and those with Pr, Nd or a noble gas. Eleven electron barriers with those metals, seven of them Cr's, were then 0.77 eV off, or 0.43 without Cr on BN, which was 2.2 eV too low. Three more were stopped unfinished.", "properties": {"electron barrier": {"bar": "missed, with an error in a change of substrate of 0.63 eV, against a bar of 0.40 and 1.31 for predicting no change", "least_change_taken_as_resolved": "0.65 eV"}, "hole barrier": {"bar": "missed, with an error in a change of substrate of 0.80 eV, against a bar of 0.40 and 1.71 for predicting no change", "least_change_taken_as_resolved": "0.8 eV"}}, "failed": {"a barrier's change between two metals on one substrate": "an error of 0.44 eV, against a bar of 0.40 and 0.38 for predicting no change", "work of separation": "an error in a change of 1.04 J/m², against a bar of 0.45 and 0.54 for predicting no change"}}, "known_limit": "Against measurements of liquid metals on crystals with a gap, this method's works of separation did worse than predicting no change. They are those of ideal, clean faces, and can be many times the measured ones, above all on diamond, SiC and nitrides. Where our DFT code holds a lanthanide's 4f shell in the core, it uses pslibrary's PAW files with an added f projector. That projector was set by agreement with VASP, so a repeat in VASP isn't wholly independent.", "warnings": ["Under this face, AlGaN₂'s ordered cell has planes with unlike shares of Ga and Al, where a random alloy's are alike. So its bare levels and the values belong to this ordering and ending, and needn't be the alloy's.", "The 4f electrons of Gd are held in the core, as for a trivalent atom, by pslibrary's PAW files with an added f projector that was set by agreement with VASP.", "AlGaN₂ is a small ordered cell, which stands for a crystal whose mixed atoms are usually disordered. Its gap and band edges may differ from a random one's by a few tenths of an eV.", "Nothing tests how far the two crystals would react in time, or whether this interface could be grown. Other faces, endings or oxygen contents can give very different values."], "caution": "Some of these results are doubtful; see the notes after them.", "substrate": {"formula": "AlGaN2", "space_group": "Pmc2_1", "lattice_lengths_A": [3.141, 5.435, 5.088], "face": "(100)", "cells_in_the_ending": 1, "outer_planes_before_relaxing": "Al₂N₂, Ga₂N₂ at 1.6 Å", "on_the_relaxed_bare_face": "each element's outermost atom lies at a depth of 0.0 Å for N, 0.2 Å for Al and 1.5 Å for Ga", "hse06_gap_eV": 4.39, "r2scan_rvv10_gap_without_spin_orbit_coupling_eV": 3.55, "spin_orbit_coupling_included": true, "bare_ionisation_energy_eV": 6.69, "bare_electron_affinity_eV": 2.3}, "film": {"formula": "Gd2BiO2", "space_group": "I4/mmm", "lattice_lengths_A": [3.882, 3.882, 13.511], "face": "(101)", "cells_in_the_ending": 1, "outer_planes_before_relaxing": "O, Gd at 0.3 Å, Gd at 1.6 Å, O at 1.9 Å", "on_the_relaxed_bare_face": "each element's outermost atom lies at a depth of 0.0 Å for O, 0.5 Å for Gd and 2.4 Å for Bi", "note": "The lattice lengths are the unstrained crystal's, and the bare levels the strained film's.", "bare_work_function_eV": 2.21}, "fit": "3 cells of Gd₂BiO₂(101) on 3 of AlGaN₂(100), with [11-1] along [01-1], in 83.0 Å² and 204 atoms; the film is strained by +2.3% and −0.9% in the plane and +0.0% along its normal", "values": {"electron_barrier_eV": 1.21, "hole_barrier_eV": 3.18, "work_of_separation_J_per_m2": 1.79, "shortest_distance_across_A": 1.76, "interface_dipole_eV": -1.29}, "standard_errors": {}, "definitions": {"electron_barrier_eV": "The substrate's conduction edge less the Fermi level.", "hole_barrier_eV": "The Fermi level less the substrate's valence edge.", "work_of_separation_J_per_m2": "The energy to part the interface into two relaxed slabs, with the film still strained.", "shortest_distance_across_A": "The shortest distance between an atom of the substrate and one of the film.", "interface_dipole_eV": "How far joining raises the film's levels against the substrate's, from where a common vacuum level puts them."}, "search": ["the learned potential PET-MAD, with D3's dispersion, relaxed 96 placings of 6 pairs of endings, and has a work of separation of 1.92 J/m² for this one", "AlGaN₂ ends, before relaxing and in one cell of its face, in Al₂N₂, Ga₂N₂ at 1.6 Å", "Gd₂BiO₂ ends, before relaxing and in one cell of its face, in O, Gd at 0.3 Å, Gd at 1.6 Å, O at 1.9 Å", "AlGaN₂'s indices are on its ordered cell's axes, and its (100) is the (11-20) face of its parent wurtzite", "the potential has no spin, and was given Y in place of Gd"], "other_endings": ["in the same DFT with Gd₂BiO₂ ending in Gd, O at 0.3 Å, Bi at 1.2 Å, O at 2.2 Å, which ranks 0.28 J/m² behind: electron barrier 2.08 eV, hole barrier 2.31 eV, dipole −1.86 eV and work of separation 1.62 J/m², with a bare work function of 2.52 eV for Gd₂BiO₂ and O–Al nearest across (its joined cell's furthest atom, of O, moved 1.75 Å; less sure, for a rearranged joined cell)", "in the same DFT with AlGaN₂ ending in Ga₂N₂, Al₂N₂ at 1.6 Å, which ranks 0.31 J/m² behind: electron barrier 1.80 eV, hole barrier 2.59 eV, dipole −2.17 eV and work of separation 1.48 J/m², with a bare ionisation energy of 6.97 eV for AlGaN₂ and O–Ga nearest across (its joined cell's furthest atom, of O, moved 0.77 Å)"], "bonding": "shortest distance across 1.76 Å (O–Al, the film's atom first); contacts within 1.17 times their covalent radii and 0.7 Å of both atoms' shortest: O–Al 3.6 per nm² at 1.76–1.80 Å, Gd–N 3.6 per nm² at 2.33–2.42 Å", "structure": {"cell_A": [[5.088, 5.435, 0.0], [-10.175, 5.435, 0.0], [0.0, 0.0, 46.08]], "symbols": "Ga Ga N N Al Al N N Ga Ga N N Al Al N N Ga Ga N N Al Al N N Ga Ga N N Al Al N N Ga Ga N N Al Al N N Ga Ga N N Al Al N N Ga Ga N N Al Al N N Ga Ga N N Al Al N N Ga Ga N N Al Al N N Ga Ga N N Al Al N N Ga Ga N N Al Al N N Ga Ga N N Al Al N N Ga Ga N N Al Al N N Ga Ga N N Al Al N N Ga Ga N N Al Al N N Ga Ga N N Al Al N N Ga Ga N N Al Al N N Ga Ga N N Al Al N N Bi O Gd Gd O Bi O Gd Gd O Bi O Gd Gd O Bi O Gd Gd O Bi O Gd Gd O Bi O Gd Gd O Bi O Gd Gd O Bi O Gd Gd O Bi O Gd Gd O Bi O Gd Gd O Bi O Gd Gd O Bi O Gd Gd O", "substrate_atoms": 144, "positions_from_the_learned_potential_A": [[-5.21, 4.7, 7.26], [-2.66, 6.17, 7.26], [-7.02, 4.48, 7.08], [-4.47, 6.38, 7.08], [-2.54, 9.03, 8.59], [0.0, 7.27, 8.59], [-4.43, 9.02, 8.62], [-1.88, 7.28, 8.62], [-5.09, 4.53, 10.22], [-2.55, 6.34, 10.22], [-7.05, 4.48, 10.19], [-4.51, 6.39, 10.19], [-2.55, 9.05, 11.77], [-0.0, 7.25, 11.77], [-4.44, 9.02, 11.77], [-1.89, 7.29, 11.77], [-5.09, 4.52, 13.34], [-2.55, 6.35, 13.34], [-7.05, 4.49, 13.34], [-4.51, 6.38, 13.34], [-2.54, 9.05, 14.91], [-0.0, 7.25, 14.91], [-4.43, 9.02, 14.91], [-1.89, 7.29, 14.91], [-5.09, 4.52, 16.48], [-2.55, 6.35, 16.48], [-7.05, 4.49, 16.48], [-4.51, 6.38, 16.48], [-2.54, 9.05, 18.05], [-0.0, 7.25, 18.05], [-4.43, 9.02, 18.05], [-1.89, 7.29, 18.05], [-5.08, 4.52, 19.62], [-2.55, 6.34, 19.59], [-7.03, 4.5, 19.6], [-4.5, 6.37, 19.63], [-2.53, 9.06, 21.12], [-0.0, 7.25, 21.18], [-4.43, 9.02, 21.2], [-1.9, 7.28, 21.18], [-5.06, 4.5, 22.85], [-2.59, 6.31, 22.69], [-7.0, 4.54, 22.68], [-4.52, 6.37, 22.78], [-2.7, 8.97, 23.93], [-0.19, 7.24, 24.28], [-4.42, 9.23, 24.34], [-2.05, 7.33, 24.24], [-5.21, 10.13, 7.26], [-7.75, 6.17, 7.26], [3.16, 4.48, 7.08], [0.62, 0.95, 7.08], [2.54, 3.6, 8.59], [-5.08, 7.27, 8.59], [0.66, 3.59, 8.62], [-6.97, 7.28, 8.62], [-5.09, 9.96, 10.22], [-7.63, 6.34, 10.22], [3.12, 4.48, 10.19], [0.58, 0.95, 10.19], [2.54, 3.62, 11.77], [-5.09, 7.25, 11.77], [0.65, 3.58, 11.77], [-6.98, 7.29, 11.77], [-5.09, 9.95, 13.34], [-7.63, 6.35, 13.34], [3.12, 4.49, 13.34], [0.58, 0.94, 13.34], [2.54, 3.62, 14.91], [-5.09, 7.25, 14.91], [0.66, 3.58, 14.91], [-6.98, 7.29, 14.91], [-5.09, 9.95, 16.48], [-7.63, 6.35, 16.48], [3.12, 4.49, 16.48], [0.58, 0.94, 16.48], [2.54, 3.62, 18.05], [-5.09, 7.25, 18.05], [0.66, 3.58, 18.05], [-6.98, 7.29, 18.05], [-5.09, 9.95, 19.6], [-7.63, 6.35, 19.61], [3.13, 4.5, 19.62], [0.59, 0.93, 19.61], [2.53, 3.62, 21.16], [-5.09, 7.25, 21.17], [0.63, 3.59, 21.18], [-6.98, 7.3, 21.19], [-5.1, 10.01, 22.74], [-7.58, 6.39, 22.79], [3.12, 4.48, 22.74], [0.63, 0.95, 22.71], [2.51, 3.55, 24.22], [-5.02, 7.46, 24.22], [0.63, 3.51, 24.27], [-6.89, 7.3, 24.35], [-0.12, 4.7, 7.26], [2.42, 6.17, 7.26], [-1.93, 4.48, 7.08], [0.62, 6.38, 7.08], [-2.54, 3.6, 8.59], [0.0, 1.84, 8.59], [-4.43, 3.59, 8.62], [-1.88, 1.85, 8.62], [-0.0, 4.53, 10.22], [2.54, 6.34, 10.22], [-1.97, 4.48, 10.19], [0.58, 6.39, 10.19], [-2.55, 3.62, 11.77], [-0.0, 1.82, 11.77], [-4.44, 3.58, 11.77], [-1.89, 1.85, 11.77], [-0.0, 4.52, 13.34], [2.54, 6.35, 13.34], [-1.96, 4.49, 13.34], [0.58, 6.38, 13.34], [-2.54, 3.62, 14.91], [-0.0, 1.82, 14.91], [-4.43, 3.58, 14.91], [-1.89, 1.85, 14.91], [-0.0, 4.52, 16.48], [2.54, 6.35, 16.48], [-1.96, 4.49, 16.48], [0.58, 6.38, 16.48], [-2.54, 3.62, 18.05], [-0.0, 1.82, 18.05], [-4.43, 3.58, 18.05], [-1.89, 1.85, 18.05], [-0.0, 4.53, 19.6], [2.54, 6.35, 19.61], [-1.97, 4.49, 19.64], [0.58, 6.38, 19.63], [-2.56, 3.59, 21.18], [-0.0, 1.82, 21.14], [-4.44, 3.58, 21.23], [-1.9, 1.83, 21.23], [-0.03, 4.51, 22.75], [2.5, 6.29, 22.79], [-2.0, 4.45, 22.84], [0.54, 6.35, 22.79], [-2.7, 3.28, 24.15], [-0.13, 1.9, 24.06], [-4.47, 3.49, 24.45], [-1.87, 1.7, 24.44], [-0.49, 6.36, 39.0], [-2.21, 3.16, 38.85], [-3.45, 4.92, 38.54], [-6.32, 3.64, 37.28], [-4.12, 3.67, 36.91], [-0.9, 5.6, 36.0], [-6.11, 4.02, 35.08], [-3.9, 4.07, 34.73], [-1.78, 8.0, 33.56], [-4.67, 2.64, 33.24], [-1.42, 4.65, 32.31], [-1.55, 8.49, 31.38], [-4.44, 3.13, 31.06], [-2.35, 7.03, 29.89], [-0.16, 7.04, 29.55], [-2.09, 3.65, 28.33], [-2.09, 7.46, 27.57], [0.17, 7.6, 27.48], [-2.66, 6.04, 26.07], [-0.28, 6.21, 25.76], [-3.89, 8.17, 39.0], [-5.6, 4.97, 38.85], [-6.84, 6.73, 38.54], [-9.71, 5.45, 37.28], [-7.51, 5.48, 36.91], [-4.29, 7.41, 36.0], [-9.5, 5.84, 35.08], [-7.29, 5.88, 34.73], [-5.17, 9.81, 33.56], [-8.06, 4.45, 33.24], [-4.81, 6.47, 32.31], [-4.95, 10.3, 31.38], [-7.83, 4.94, 31.06], [-5.74, 8.81, 29.99], [-3.55, 8.86, 29.48], [-5.3, 5.24, 28.58], [-5.63, 9.09, 27.75], [-3.53, 9.11, 27.31], [-6.6, 7.47, 26.63], [-4.5, 7.13, 25.93], [2.9, 4.55, 39.0], [1.18, 1.35, 38.85], [-0.06, 3.11, 38.54], [-2.92, 1.82, 37.28], [-0.72, 1.85, 36.91], [2.49, 3.78, 36.0], [-2.71, 2.21, 35.08], [-0.51, 2.26, 34.73], [1.61, 6.18, 33.56], [-1.28, 0.83, 33.24], [1.98, 2.84, 32.31], [1.84, 6.67, 31.38], [-1.05, 1.32, 31.06], [1.06, 5.21, 29.95], [3.25, 5.22, 29.55], [1.02, 1.69, 28.35], [1.34, 5.71, 27.78], [3.46, 5.59, 27.36], [0.49, 4.25, 26.39], [2.67, 4.09, 25.93]], "relaxed_positions_A": [[-5.21, 4.7, 7.26], [-2.66, 6.17, 7.26], [-7.02, 4.48, 7.08], [-4.47, 6.38, 7.08], [-2.54, 9.03, 8.59], [0.0, 7.27, 8.59], [-4.43, 9.02, 8.62], [-1.88, 7.28, 8.62], [-5.09, 4.53, 10.22], [-2.55, 6.34, 10.22], [-7.05, 4.48, 10.19], [-4.51, 6.39, 10.19], [-2.55, 9.05, 11.77], [-0.0, 7.25, 11.77], [-4.44, 9.02, 11.77], [-1.89, 7.29, 11.77], [-5.09, 4.52, 13.34], [-2.55, 6.35, 13.34], [-7.05, 4.49, 13.34], [-4.51, 6.38, 13.34], [-2.54, 9.05, 14.91], [-0.0, 7.25, 14.91], [-4.43, 9.02, 14.91], [-1.89, 7.29, 14.91], [-5.09, 4.52, 16.48], [-2.55, 6.35, 16.48], [-7.05, 4.49, 16.48], [-4.51, 6.38, 16.48], [-2.54, 9.05, 18.05], [-0.0, 7.25, 18.05], [-4.43, 9.02, 18.05], [-1.89, 7.29, 18.05], [-5.08, 4.51, 19.63], [-2.55, 6.34, 19.61], [-7.04, 4.5, 19.6], [-4.5, 6.37, 19.61], [-2.53, 9.06, 21.14], [0.01, 7.24, 21.2], [-4.43, 9.02, 21.18], [-1.89, 7.28, 21.18], [-5.06, 4.49, 22.86], [-2.57, 6.3, 22.72], [-7.01, 4.53, 22.71], [-4.5, 6.34, 22.72], [-2.68, 8.95, 24.0], [-0.14, 7.24, 24.31], [-4.42, 9.13, 24.31], [-2.0, 7.31, 24.26], [-5.21, 10.13, 7.26], [-7.75, 6.17, 7.26], [3.16, 4.48, 7.08], [0.62, 0.95, 7.08], [2.54, 3.6, 8.59], [-5.08, 7.27, 8.59], [0.66, 3.59, 8.62], [-6.97, 7.28, 8.62], [-5.09, 9.96, 10.22], [-7.63, 6.34, 10.22], [3.12, 4.48, 10.19], [0.58, 0.95, 10.19], [2.54, 3.62, 11.77], [-5.09, 7.25, 11.77], [0.65, 3.58, 11.77], [-6.98, 7.29, 11.77], [-5.09, 9.95, 13.34], [-7.63, 6.35, 13.34], [3.12, 4.49, 13.34], [0.58, 0.94, 13.34], [2.54, 3.62, 14.91], [-5.09, 7.25, 14.91], [0.66, 3.58, 14.91], [-6.98, 7.29, 14.91], [-5.09, 9.95, 16.48], [-7.63, 6.35, 16.48], [3.12, 4.49, 16.48], [0.58, 0.94, 16.48], [2.54, 3.62, 18.05], [-5.09, 7.25, 18.05], [0.66, 3.58, 18.05], [-6.98, 7.29, 18.05], [-5.09, 9.95, 19.62], [-7.63, 6.35, 19.62], [3.13, 4.5, 19.61], [0.59, 0.94, 19.61], [2.54, 3.62, 21.18], [-5.09, 7.25, 21.17], [0.64, 3.59, 21.18], [-6.98, 7.29, 21.18], [-5.09, 10.0, 22.77], [-7.58, 6.39, 22.82], [3.13, 4.5, 22.74], [0.63, 0.96, 22.72], [2.56, 3.58, 24.27], [-5.02, 7.37, 24.19], [0.68, 3.55, 24.3], [-6.89, 7.32, 24.34], [-0.12, 4.7, 7.26], [2.42, 6.17, 7.26], [-1.93, 4.48, 7.08], [0.62, 6.38, 7.08], [-2.54, 3.6, 8.59], [0.0, 1.84, 8.59], [-4.43, 3.59, 8.62], [-1.88, 1.85, 8.62], [-0.0, 4.53, 10.22], [2.54, 6.34, 10.22], [-1.97, 4.48, 10.19], [0.58, 6.39, 10.19], [-2.55, 3.62, 11.77], [-0.0, 1.82, 11.77], [-4.44, 3.58, 11.77], [-1.89, 1.85, 11.77], [-0.0, 4.52, 13.34], [2.54, 6.35, 13.34], [-1.96, 4.49, 13.34], [0.58, 6.38, 13.34], [-2.54, 3.62, 14.91], [-0.0, 1.82, 14.91], [-4.43, 3.58, 14.91], [-1.89, 1.85, 14.91], [-0.0, 4.52, 16.48], [2.54, 6.35, 16.48], [-1.96, 4.49, 16.48], [0.58, 6.38, 16.48], [-2.54, 3.62, 18.05], [-0.0, 1.82, 18.05], [-4.43, 3.58, 18.05], [-1.89, 1.85, 18.05], [-0.0, 4.52, 19.62], [2.54, 6.35, 19.63], [-1.96, 4.49, 19.63], [0.58, 6.38, 19.62], [-2.55, 3.6, 21.2], [0.0, 1.82, 21.16], [-4.44, 3.58, 21.22], [-1.89, 1.83, 21.22], [-0.01, 4.51, 22.78], [2.52, 6.32, 22.83], [-1.98, 4.44, 22.83], [0.56, 6.35, 22.79], [-2.64, 3.37, 24.27], [-0.07, 1.92, 24.1], [-4.44, 3.48, 24.41], [-1.84, 1.74, 24.42], [-0.35, 6.46, 39.18], [-2.07, 3.26, 39.04], [-3.31, 5.02, 38.73], [-6.17, 3.74, 37.47], [-3.98, 3.77, 37.1], [-0.76, 5.7, 36.18], [-5.96, 4.13, 35.26], [-3.76, 4.17, 34.92], [-1.64, 8.1, 33.75], [-4.53, 2.74, 33.43], [-1.27, 4.76, 32.5], [-1.41, 8.59, 31.57], [-4.3, 3.23, 31.24], [-2.21, 7.1, 30.05], [-0.01, 7.18, 29.67], [-1.92, 3.76, 28.47], [-1.97, 7.67, 27.7], [0.33, 7.76, 27.57], [-2.58, 6.14, 26.26], [-0.16, 6.32, 25.85], [-3.75, 8.27, 39.18], [-5.46, 5.07, 39.04], [-6.7, 6.83, 38.73], [-9.57, 5.55, 37.47], [-7.37, 5.58, 37.1], [-4.15, 7.51, 36.18], [-9.36, 5.94, 35.26], [-7.15, 5.98, 34.92], [-5.03, 9.91, 33.75], [-7.92, 4.55, 33.43], [-4.67, 6.57, 32.5], [-4.81, 10.4, 31.57], [-7.69, 5.04, 31.24], [-5.63, 8.9, 30.11], [-3.41, 8.97, 29.71], [-5.31, 5.45, 28.81], [-5.36, 9.27, 27.81], [-3.18, 9.54, 27.66], [-6.38, 7.61, 26.69], [-4.53, 6.83, 25.79], [3.04, 4.65, 39.18], [1.32, 1.45, 39.04], [0.08, 3.21, 38.73], [-2.78, 1.93, 37.47], [-0.58, 1.96, 37.1], [2.63, 3.89, 36.18], [-2.57, 2.32, 35.26], [-0.37, 2.36, 34.92], [1.75, 6.29, 33.75], [-1.14, 0.93, 33.43], [2.12, 2.95, 32.5], [1.98, 6.78, 31.57], [-0.91, 1.42, 31.24], [1.19, 5.3, 30.07], [3.4, 5.34, 29.66], [1.31, 1.81, 28.59], [1.47, 5.83, 27.87], [3.62, 5.73, 27.44], [0.57, 4.31, 26.49], [2.79, 4.18, 25.95]], "largest_force_eV_per_A": 0.073}, "notes_on_the_results": {"warnings": ["The joined cell has rearranged, moving an atom of O in Gd₂BiO₂ by 1.4 Å, and another search could end elsewhere."]}, "run_times": ["structure search with the learned potential PET-MAD and D3 (204 atoms): 514 s on 16 vCPUs (Intel Xeon).", "r²SCAN+rVV10 potentials and edges of a bulk crystal in our DFT code (8 atoms): 5 s on 16 vCPUs (AMD EPYC).", "HSE06 band edges of a bulk crystal in our DFT code (8 atoms): 7 s on 16 vCPUs (AMD EPYC).", "r²SCAN+rVV10 relaxation of a slab in our DFT code, 8 runs (60 to 204 atoms): 162 to 4,137 s each on 16 vCPUs (AMD EPYC).", "r²SCAN+rVV10 single point of a slab in our DFT code, 3 runs (204 atoms): 554 to 2,235 s each on 60 vCPUs (AMD EPYC, Intel Xeon).", "r²SCAN+rVV10 relaxation of a slab in our DFT code, 2 runs (144 atoms): 83 to 92 s each on 16 vCPUs (Intel Xeon).", "r²SCAN+rVV10 single point of a slab in our DFT code, 2 runs (144 atoms): 141 to 188 s each on 16 vCPUs (AMD EPYC).", "r²SCAN+rVV10 single point of a slab in our DFT code, 2 runs (60 atoms): 197 to 303 s each on 16 vCPUs (AMD EPYC)."]}